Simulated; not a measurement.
{"series": "Pairs of a vacancy of P with a defect on a site of In in zinc-blende InP, at the charge +2", "what_changes": "the partner", "about": "These values are gathered from the members' own records, and the series may have further members that aren't given here. A pair of members is compared in the methods that have both. The methods disagree on it if two put it in opposite orders, each by more than any stated margin, and it's otherwise too close to tell if one is within that margin. Signs are counted likewise. A percentage is null where the mean size is within the margin. Agreement between methods doesn't show that they're right.", "quantities": [{"quantity": "the relaxation volume with the Fermi level tied to the conduction band's edge, in Å³", "methods_and_checks": ["Plane-wave PAW DFT, from supercells' stresses, with each method on its own lattice. Against measurements, and as a share of their mean size, HSE06 missed the volumes of 12 dopants in Si, Ge, GaAs and diamond by 20% on average, the pressure shifts of 16 levels in Si, Ge, GaAs and InP by 19%, and the traceless dipoles of 6 defects in Si and diamond by 26%, with every clear sign right. Most of those levels' shifts are largely the band's own. No other host was checked, and so no oxide or nitride."], "members": [{"member": "Be on a site of In", "HSE06": 32.4, "DD-r²SCAN": 31.8, "r²SCAN": 31.1}, {"member": "Cd on a site of In", "HSE06": 52.2, "DD-r²SCAN": 50.8, "r²SCAN": 50.4}, {"member": "Mg on a site of In", "HSE06": 50.6, "DD-r²SCAN": 49.5, "r²SCAN": 49.1}, {"member": "Si on a site of In", "note": "In the search this pair lay above its separated parts at every Fermi level, so it isn't bound, and would last only while they can't move.", "HSE06": 26.3, "DD-r²SCAN": 24.8, "r²SCAN": 23.8}, {"member": "Sn on a site of In", "HSE06": 36.0, "DD-r²SCAN": 34.7, "r²SCAN": 34.0}], "agreement": {"margin": 0.7, "all methods": {"on_each_member's_sign": {"agree": 5, "disagree": 0}, "on_each_pair's_order": {"agree": 10, "disagree": 0}}, "DD-r²SCAN against HSE06": {"on_each_member's_sign": {"agree": 5, "disagree": 0}, "on_each_pair's_order": {"agree": 10, "disagree": 0}, "mean_difference": -1.18, "mean_absolute_difference_as_percent_of_the_mean_size": 3.0, "mean_absolute_difference_in_changes_between_members_as_percent_of_their_mean_size": 3.0}, "r²SCAN against HSE06": {"on_each_member's_sign": {"agree": 5, "disagree": 0}, "on_each_pair's_order": {"agree": 10, "disagree": 0}, "mean_difference": -1.82, "mean_absolute_difference_as_percent_of_the_mean_size": 4.6, "mean_absolute_difference_in_changes_between_members_as_percent_of_their_mean_size": 4.1}}}]}